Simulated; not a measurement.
{"formula": "La3Ag6In5", "space_group": "Immm", "property": "orbital make-up of the electronic states", "method": {"name": "r²SCAN, with Löwdin's projections of the states", "program": "our DFT code", "known_error": "In our tests on 61 crystals, our DFT code and VASP agreed within 0.05 eV on a centre and 1 point on a share nine times in ten, but another choice of orbitals often changes a share by 10 to 60% of itself, and typically moves a centre by 0.1 eV, or by 0.3 for an early metal's d and 0.7 for a metal's p."}, "notes": ["Our DFT code projects the states on free atoms' orbitals, made orthogonal by Löwdin's method, and our own script averages over energy, so counts and shares are approximate.", "A shell's centre is the mean energy of the middle 80% of its filled states, over all its element's atoms, and its marks are the means around their 10% and 90% points. Its count includes its share of the bonds, so a formally empty shell has one too.", "Energies are from the Fermi level, and states are counted down to −12 eV, or −17 for La 5d, In 5s and In 5p. A shell may have gaps between its marks, so its centre is a mean and needn't be a level. Weight in a distant band can pull a mark far out, and the centre too.", "Densities of states are of both spins, and are converged to about 5%, except beside narrow peaks and in dips. Those at the Fermi level are averaged over about 0.1 eV, so beside a steep edge they take in its tail.", "The rest of the states lies in shells that aren't named, such as most elements' outer s, or in no orbital, as between the atoms. Most metals' empty p shells aren't projected on, so their neighbours' counts and shares take in part of that weight.", "The d shell of La is wide enough to take in part of the neighbours' states, so its weight in the filled states and at the Fermi level can be too high.", "The f shell of La is empty in the free atom, so its count is mixed in from other states, and its weight in the filled states and at the Fermi level depends much on the projection.", "These states are calculated without spin–orbit coupling, which would split In 5p."], "structure": {"cell": {"a": 4.873, "b": 9.567, "c": 14.293}, "sites": [["La", "2a", 0, 0, 0], ["La", "4i", 0, 0, 0.2999], ["Ag", "4h", 0, 0.1744, 0.5], ["Ag", "8l", 0, 0.2841, 0.1379], ["In", "2d", 0.5, 0, 0.5], ["In", "8l", 0, 0.3536, 0.3423]], "relaxed_in": "r²SCAN", "starting_structure": "a guess, made by putting other elements into another crystal's structure, and relaxing or resizing it with learned potentials"}, "values": {"filled_shells": {"La 5d": {"electrons_per_atom": 2.2, "centre_eV": -2.06, "lower_mark_eV": -6.0, "upper_mark_eV": -0.2}, "La 4f": {"electrons_per_atom": 0.1, "centre_eV": -1.58, "lower_mark_eV": -5.2, "upper_mark_eV": -0.1}, "Ag 4d": {"electrons_per_atom": 9.8, "centre_eV": -5.0, "lower_mark_eV": -5.7, "upper_mark_eV": -4.3}, "In 5s": {"electrons_per_atom": 1.2, "centre_eV": -5.87, "lower_mark_eV": -7.5, "upper_mark_eV": -1.9}, "In 5p": {"electrons_per_atom": 2.4, "centre_eV": -2.26, "lower_mark_eV": -5.6, "upper_mark_eV": -0.4}}, "states_at_the_fermi_level_per_eV_per_atom": 0.65, "mean_states_per_eV_per_atom_in_ranges_from_the_fermi_level": {"−1.5 to 0 eV": 0.53, "−0.3 to 0 eV": 0.52, "0 to 0.3 eV": 0.55, "0 to 1.5 eV": 0.47}, "shares_at_the_fermi_level_percent": {"La 5d": 41, "In 5p": 39, "Ag 4d": 5, "La 4f": 4, "In 5s": 3, "the rest": 8}, "states_at_the_fermi_level_per_eV_per_atom_of_its_element": {"La 5d": 1.25, "La 4f": 0.12, "Ag 4d": 0.078, "In 5s": 0.056, "In 5p": 0.71}}, "ground_state": {"method": "r²SCAN", "program": "our DFT code", "energy_above_hull_meV_per_atom": 1, "magnetic_order": "none"}, "notes_on_the_results": {"notes": ["Within 1.5 eV of the Fermi level the density of states, per eV and atom and averaged over about 0.1 eV, is highest (1.83) at the upper end of that range. Within 1.5 eV of the Fermi level it is lowest (0.28) at +1.05 eV."]}, "run_times": {"this_property": ["Our DFT code, r²SCAN single point with density of states (14 atoms, 8×8×8 k-mesh, 15×15×15 k-mesh for the density of states): 2.4 min on 16 vCPUs (AMD EPYC)."]}}